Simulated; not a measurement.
{"material": "Pm-3n W(110) on Pm-3m Ca₃SnO(110)", "family": "metals on semiconductors and insulators", "design": {"substrate": "Ca3SnO", "film": "W Pm-3n", "fit": 1}, "method": "One abrupt interface between two stoichiometric slabs in vacuum, at 0 K, with the film strained to the substrate. Indices are on the axes of each space group's standard setting. Each crystal was relaxed beforehand in r²SCAN+rVV10 in VASP. The learned potential PET-MAD ranked its faces and endings, and with D3 chose the arrangement, and but for magnetic metals and some other magnets set the film's thinning and inner displacements and each slab's far face, which DFT holds as they are. r²SCAN+rVV10 in our DFT code (PAW, 480 eV, dipole correction) relaxed up to 6 Å on each side of the interface, and the same atoms of each slab alone, for up to three pairs of endings. The values are those of the pair with the highest work of separation less the cost of its two cuts, which is the potential's less what the bare slabs gain in DFT. Band edges are those of the unstrained bulk crystals in HSE06, plus any spin–orbit shift from r²SCAN in VASP, lined up by the atoms' potentials in each slab's middle, and followed to the interface along any field there.", "check_against_measurements": {"summary": "The barriers were compared with published measurements on 249 pairs, whatever face was measured and with a pair's two barriers related by its measured gap, and were 0.45 eV off for electrons and 0.53 for holes (root mean square), with the largest misses on wide gaps. Their differences between two substrates under one metal beat predicting none, though for electrons only narrowly without the gaps of over 5 eV, but those between two metals on one substrate didn't: they were 0.44 eV off against 0.38, though 70% of those measured at 0.2 eV or more had the right sign. The works were compared with those of 62 pairs, mostly from liquid drops on ceramics or glass and then raised by 28% (the median by which the solid metals' calculated surface energies exceed their liquids' measured surface tensions), and were 0.76 J/m² too high on average, most of all on nitrides, SiC and diamond, and their differences were worse than predicting none (1.04 against 0.54 J/m²). The dipole is unchecked. Where two metals' barriers were calculated to differ by 0.65 eV or more, the measured difference was typically a third of that, so a ranking of metals is the calculation's, and may not hold in real contacts. The 25 electron barriers that were calculated at 0.6 eV or less, with 1.5 eV or more for holes, were 0.5 eV too low on average. About a fifth of the library was added after this comparison: most of its magnets, ordered alloys and semimetals, every crystal of over 24 atoms, and those with Pr, Nd or a noble gas. Eleven electron barriers with those metals, seven of them Cr's, were then 0.77 eV off, or 0.43 without Cr on BN, which was 2.2 eV too low. Three more were stopped unfinished.", "properties": {"electron barrier": {"bar": "missed, with an error in a change of substrate of 0.63 eV, against a bar of 0.40 and 1.31 for predicting no change", "least_change_taken_as_resolved": "0.65 eV"}, "hole barrier": {"bar": "missed, with an error in a change of substrate of 0.80 eV, against a bar of 0.40 and 1.71 for predicting no change", "least_change_taken_as_resolved": "0.8 eV"}}, "failed": {"a barrier's change between two metals on one substrate": "an error of 0.44 eV, against a bar of 0.40 and 0.38 for predicting no change", "work of separation": "an error in a change of 1.04 J/m², against a bar of 0.45 and 0.54 for predicting no change"}}, "known_limit": "Against measurements of liquid metals on crystals with a gap, this method's works of separation did worse than predicting no change. They are those of ideal, clean faces, and can be many times the measured ones, above all on diamond, SiC and nitrides.", "warnings": ["Nothing tests how far the two crystals would react in time, or whether this interface could be grown. Other faces, endings or oxygen contents can give very different values."], "caution": "Some of these results are doubtful; see the notes after them.", "substrate": {"formula": "Ca3SnO", "space_group": "Pm-3m", "lattice_lengths_A": [4.809, 4.809, 4.809], "face": "(110)", "cells_in_the_ending": 1, "outer_planes_before_relaxing": "Ca, CaSnO at 1.7 Å (the cut goes through a plane of Ca₂, and leaves it partly filled, with Ca)", "on_the_relaxed_bare_face": "each element's outermost atom lies at a depth of 0.0 Å for Ca, 1.4 Å for O and 1.4 Å for Sn", "hse06_gap_eV": 0.24, "r2scan_rvv10_gap_without_spin_orbit_coupling_eV": 0.12, "spin_orbit_coupling_included": true, "bare_ionisation_energy_eV": 1.86, "bare_electron_affinity_eV": 1.62}, "film": {"formula": "W", "space_group": "Pm-3n", "lattice_lengths_A": [5.037, 5.037, 5.037], "face": "(110)", "cells_in_the_ending": 1, "outer_planes_before_relaxing": "W₂, W₂ at 0.9 Å, W₂ at 1.8 Å, W₂ at 2.7 Å", "note": "The lattice lengths are the unstrained crystal's, and the bare levels the strained film's.", "bare_work_function_eV": 4.69}, "fit": "1 cell of W(110) on 1 of Ca₃SnO(110), with [001] along [001], in 32.7 Å² and 67 atoms; the film is strained by −4.5% and −4.5% in the plane and +4.3% along its normal", "values": {"electron_barrier_eV": 0.34, "hole_barrier_eV": -0.1, "work_of_separation_J_per_m2": 2.36, "shortest_distance_across_A": 2.18, "interface_dipole_eV": 2.72}, "standard_errors": {"work_of_separation_J_per_m2": 0.07, "electron_barrier_eV": 0.26, "hole_barrier_eV": 0.26, "interface_dipole_eV": 0.57, "shortest_distance_across_A": 0.29}, "definitions": {"electron_barrier_eV": "The substrate's conduction edge less the Fermi level.", "hole_barrier_eV": "The Fermi level less the substrate's valence edge.", "work_of_separation_J_per_m2": "The energy to part the interface into two relaxed slabs, with the film still strained.", "shortest_distance_across_A": "The shortest distance between an atom of the substrate and one of the film.", "interface_dipole_eV": "How far joining raises the film's levels against the substrate's, from where a common vacuum level puts them.", "standard_errors": "Rough allowances for tied endings, a field in a slab, charge in r²SCAN's bands or a semimetal's gap on the k-mesh. They aren't statistical, and leave out the method's own error."}, "search": ["the learned potential PET-MAD, with D3's dispersion, relaxed 30 placings of 2 pairs of endings, and has a work of separation of 2.40 J/m² for this one", "Ca₃SnO ends, before relaxing and in one cell of its face, in Ca, CaSnO at 1.7 Å (the cut goes through a plane of Ca₂, and leaves it partly filled, with Ca)", "W ends, before relaxing and in one cell of its face, in W₂, W₂ at 0.9 Å, W₂ at 1.8 Å, W₂ at 2.7 Å"], "other_endings": ["in the same DFT with W ending in W, W₂ at 0.9 Å, W₂ at 1.8 Å, W₂ at 2.7 Å (the cut goes through a plane of W₂, and leaves it partly filled, with W), which ranks 0.06 J/m² behind: electron barrier 0.68 eV, hole barrier −0.44 eV, dipole +1.66 eV and work of separation 2.50 J/m², with a bare work function of 3.97 eV for W and W–Sn nearest across (its joined cell's furthest atom, of W, moved 0.34 Å; less sure, for charge in r²SCAN's own bands and a negative barrier)", "another pair of endings ties with the first, in this ranking or in the potential's alone, so its values could have come first"], "bonding": "shortest distance across 2.18 Å (W–O, the film's atom first); contacts within 1.17 times their covalent radii and 0.7 Å of both atoms' shortest: W–O 3.1 per nm² at 2.18 Å, W–Ca 12.2 per nm² at 2.76–3.28 Å, W–Sn 3.1 per nm² at 2.93 Å", "structure": {"cell_A": [[4.809, 0.0, 0.0], [0.0, 6.801, 0.0], [0.0, 0.0, 51.2]], "symbols": "Ca Ca Sn O Ca Ca Ca Sn O Ca Ca Ca Sn O Ca Ca Ca Sn O Ca Ca Ca Sn O Ca Ca Ca Sn O Ca Ca Ca Sn O Ca W W W W W W W W W W W W W W W W W W W W W W W W W W W W W W W W", "substrate_atoms": 35, "positions_from_the_learned_potential_A": [[2.4, 5.44, 6.66], [4.81, 3.31, 7.97], [4.8, 6.73, 8.07], [2.4, 3.6, 8.02], [2.4, 1.62, 9.51], [2.4, 5.02, 9.85], [4.81, 0.03, 11.41], [4.81, 3.36, 11.43], [2.4, 6.8, 11.44], [2.4, 5.1, 13.1], [2.4, 1.7, 13.1], [0.0, 3.4, 14.8], [0.0, 0.0, 14.8], [2.4, 3.4, 14.8], [2.4, 1.7, 16.5], [2.4, 5.1, 16.5], [0.0, 0.0, 18.2], [0.0, 3.4, 18.2], [2.4, 0.0, 18.2], [2.4, 5.1, 19.9], [2.4, 1.7, 19.9], [0.0, 3.4, 21.6], [0.0, 0.0, 21.6], [2.4, 3.4, 21.6], [2.4, 1.7, 23.3], [2.4, 5.1, 23.3], [4.81, 0.04, 24.98], [0.0, 3.38, 24.99], [2.4, 6.77, 24.98], [2.41, 5.01, 26.52], [2.4, 1.6, 26.9], [0.0, 3.3, 28.47], [4.81, 6.78, 28.2], [2.41, 3.33, 28.63], [2.39, 5.49, 29.67], [3.64, 5.32, 44.53], [1.24, 5.31, 44.54], [0.04, 2.71, 43.84], [2.43, 1.13, 43.84], [2.44, 3.6, 42.94], [0.03, 0.24, 42.94], [0.03, 4.43, 41.94], [2.43, 6.2, 41.94], [3.63, 1.92, 41.03], [1.23, 1.92, 41.03], [0.03, 6.17, 40.12], [2.43, 4.47, 40.12], [2.43, 0.22, 39.19], [0.03, 3.62, 39.18], [0.03, 1.08, 38.27], [2.43, 2.76, 38.26], [3.64, 5.32, 37.33], [1.23, 5.32, 37.33], [0.03, 2.76, 36.39], [2.43, 1.08, 36.39], [2.43, 3.62, 35.48], [0.03, 0.23, 35.47], [0.03, 4.48, 34.54], [2.44, 6.14, 34.58], [3.63, 1.94, 33.61], [1.23, 1.95, 33.62], [0.04, 6.17, 32.7], [2.43, 4.41, 32.66], [2.45, 0.28, 31.87], [0.02, 3.66, 31.66], [0.03, 1.17, 30.88], [2.41, 2.65, 30.64]], "relaxed_positions_A": [[2.4, 5.44, 6.66], [4.81, 3.31, 7.97], [4.8, 6.73, 8.07], [2.4, 3.6, 8.02], [2.4, 1.62, 9.51], [2.4, 5.02, 9.85], [4.81, 0.03, 11.41], [4.81, 3.36, 11.43], [2.4, 6.8, 11.44], [2.4, 5.1, 13.1], [2.4, 1.7, 13.1], [0.0, 3.4, 14.8], [0.0, 0.0, 14.8], [2.4, 3.4, 14.8], [2.4, 1.7, 16.5], [2.4, 5.1, 16.5], [0.0, 0.0, 18.2], [0.0, 3.4, 18.2], [2.4, 0.0, 18.2], [2.4, 5.1, 19.9], [2.4, 1.7, 19.9], [0.0, 3.4, 21.6], [0.0, 0.0, 21.6], [2.4, 3.4, 21.6], [2.4, 1.7, 23.3], [2.4, 5.1, 23.3], [4.81, 0.03, 24.97], [0.0, 3.38, 25.01], [2.41, 6.77, 24.96], [2.41, 5.01, 26.54], [2.41, 1.59, 26.88], [0.01, 3.32, 28.45], [4.81, 6.77, 28.19], [2.41, 3.33, 28.63], [2.41, 5.47, 29.69], [3.63, 5.34, 44.61], [1.22, 5.34, 44.61], [0.02, 2.73, 43.92], [2.42, 1.15, 43.92], [2.42, 3.62, 43.02], [0.02, 0.26, 43.02], [0.02, 4.46, 42.02], [2.42, 6.23, 42.02], [3.62, 1.94, 41.11], [1.22, 1.94, 41.11], [0.02, 6.19, 40.2], [2.42, 4.49, 40.2], [2.42, 0.24, 39.26], [0.01, 3.64, 39.26], [0.02, 1.1, 38.34], [2.42, 2.78, 38.34], [3.62, 5.34, 37.4], [1.22, 5.34, 37.41], [0.02, 2.78, 36.47], [2.42, 1.1, 36.47], [2.42, 3.65, 35.53], [0.02, 0.23, 35.53], [0.02, 4.49, 34.58], [2.42, 6.18, 34.6], [3.62, 1.96, 33.68], [1.22, 1.96, 33.68], [0.02, 6.19, 32.73], [2.42, 4.43, 32.71], [2.42, 0.31, 31.91], [0.01, 3.63, 31.71], [0.01, 1.16, 30.86], [2.41, 2.64, 30.7]], "largest_force_eV_per_A": 0.029}, "notes_on_the_results": {"warnings": ["Ca₃SnO's bare levels, and so the dipole, are those of its partly filled plane, and may be far from a real surface's. So may the line-up, where the crystals hardly bond.", "r²SCAN all but closes Ca₃SnO's gap, so its edges are less sure.", "The Fermi level has reached r²SCAN's own valence band, whose carriers hold it back, so the barriers are less sure. The edges are read just behind the relaxed atoms.", "A negative barrier's size isn't reliable, since the edges were corrected after the charge had settled, and the k-mesh misses the band's extremum. It means that there is little or no barrier, and that the other is about the gap."]}, "run_times": ["structure search with the learned potential PET-MAD and D3 (67 atoms): 159 s on 16 vCPUs (AMD EPYC).", "r²SCAN+rVV10 potentials and edges of a bulk crystal in our DFT code (5 atoms): 4 s on 16 vCPUs (AMD EPYC).", "HSE06 band edges of a bulk crystal in our DFT code (5 atoms): 8 s on 16 vCPUs (AMD EPYC).", "r²SCAN+rVV10 relaxation of a slab in our DFT code, 5 runs (32 to 67 atoms): 51 to 338 s each on 16 vCPUs (AMD EPYC, Intel Xeon).", "r²SCAN+rVV10 single point of a slab in our DFT code, 5 runs (32 to 67 atoms): 41 to 258 s each on 16 vCPUs (AMD EPYC)."]}